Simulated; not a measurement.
{"reaction": "Al(CH3)3 + cyclo[OSiH2OSiH2OSiH2] → Al(OSiH2OSiH2OSiH2CH3)(CH3)2", "site": "cyclo[OSiH2OSiH2OSiH2] stands for a siloxane ring of three Si. The surface is silica.", "what": "Exchange, which opens the ring. It breaks Al–C and Si–O, and makes Al–O and Si–C.", "about": "In area-selective deposition, unwanted growth often starts at a few sites or flaws of the surface that should stay bare. This is one first reaction at such a site, of a precursor, a fragment of one, an inhibitor, a co-reactant or a by-product. The second reactant is a small molecule that stands for one site of a surface, and its other groups only cap the bonds that would go on into the solid. It's free in the gas, so it lacks the solid's stiffness, crowding and neighbouring sites, and a cap that bends round and binds can set a value or a trend. Each molecule is taken as a monomer, though some dimerise, as many of Al's do. The entropies and rates are those of two free molecules, so they don't give a chance of sticking to a surface. The reaction was listed by rule, so the same pair may react faster in another way, and its molecules may never have been made. A complex may be held by a cap, and needn't be the lowest. Formulas show which atoms were joined at the start, and no multiple bonds.", "method": {"program": "PySCF 2.15.1, in Gaussian basis sets with density fitting. Elements beyond Kr have scalar-relativistic core potentials, and lighter ones no relativity.", "search": "The learned potential OrbMol-v2 searched each molecule's shapes, conformers and spins. It sought the path from random guesses with the bonds half made, and by drawing the free molecules together, and followed each saddle down on both sides. Isomers of one complex are taken to interconvert freely.", "structures": "The lowest few forms of each molecule and the lowest path's saddles were relaxed in ωB97X-D3(BJ), in def2-TZVP with def2-SVP on C and H. So were that path's intermediates, and the reactants' complex and the deepest one where the potential binds them by over 34 kJ/mol, in one whole spin. That functional also gave the harmonic vibrations (by finite differences), the dipoles, the Mayer bond orders and the Hirshfeld charges, whose free atoms are spherical, spin-restricted Hartree–Fock ones.", "energies": "Single points on those structures in def2-TZVPD, with no counterpoise correction. ωB97M-V is the main method, and each molecule has the spin that is lowest in it. Open shells are unrestricted, and so is a singlet saddle, pair's complex or molecule with a partly filled d shell, where ωB97X-D3(BJ) finds that lower. Those states were tested for stability only in that functional, from which the others start. The d⁰ molecules of Cr, Ru and Os were tested too, unless a doubt says otherwise, but are taken as open shells only where all four functionals prefer that by 8 kJ/mol or more, since exact exchange favours it. Other singlet molecules are restricted and untested. r²SCAN has no exact exchange, and usually puts barriers too low. Spin–orbit coupling is left out, but for the levels of free O, OH and halogen atoms, which are from separate first-order PBE0 runs in our DFT code.", "thermal_terms": "Ideal gases at 1 bar, of rigid rotors with unscaled harmonic vibrations, each in one conformer. The entropy of modes under about 100 cm⁻¹ is damped by Grimme's formula. All the methods share these terms.", "rates": "Transition-state theory from the free reactants over each saddle, with Eckart's tunnelling. That is in series with their meeting, as hard spheres 5 Å across, and with the products' parting, by detailed balance with such a meeting (or for a single product, with its falling apart at kT/h). They're forward rates, in the limit of high pressure, with any complex in a steady state. An error of 10 kJ/mol changes one eightfold at 300 °C. The shared entropies' error can be tenfold too, and isn't in the spread."}, "known_errors": ["Against measurements on small molecules, ωB97M-V missed three of our five marks. Its reaction enthalpies are off by 7 kJ/mol on average (8%) in 27 cases with no transition metal, which passed, and by 20 (24%) in 14 with one, which missed. Its 16 rates of abstraction are off threefold on average, which passed. Its 12 other rates are off twentyfold, and their changes between like cases by 106%, which missed. The worst are its only two of transition metals: Ti(NMe2)4 with NH3 is ten million times too slow, for no known reason, and Fe(CO)4 with H2, which changes spin, 20,000 times too fast. Its 20 activation energies are off by 7 kJ/mol (42%), which missed. In that order CCSD(T), which lacks that Ti case, is off by 6%, 16%, elevenfold, eightfold and 21%. Four more cases have no calculated rate. Nearly all the rates are of silanes and germanes, and none is of Mo, W, Ru, Rh or Ir, nor of an exchange between centres, a silylation, an addition to an oxo or a transfer of O.", "In 47 random cases with a rate, most of them small, a separate search from other random starts gave one over ten times higher in 1 (2%), by 300,000 times, and over ten times lower in 2.", "DFT refines only the potential's lowest saddle for a stage, unless that fails. ", "No site's model was checked against a measurement on a surface. So a small difference between two sites may be chance."], "molecules": {"Al(CH3)3": {"spin": "singlet", "reacting_bonds": ["Al–C 1.96 Å, order 1.05"], "dipole_D": 0.01, "symmetry_number": 6}, "cyclo[OSiH2OSiH2OSiH2]": {"spin": "singlet", "reacting_bonds": ["Si–O 1.64 Å, order 1.11"], "charges_e": ["Si +0.51"], "dipole_D": 0.0, "symmetry_number": 6}, "Al(OSiH2OSiH2OSiH2CH3)(CH3)2": {"spin": "singlet", "reacting_bonds": ["Al–O 1.75 Å, order 0.94", "Si–C 1.85 Å, order 1.16"], "charges_e": ["Al +0.50", "Si +0.44"], "dipole_D": 3.79, "symmetry_number": 1}}, "the_parted_bond_in_the_product": "Al–C 4.18 Å, order 0.00", "reaction_enthalpy_at_298_K_kJ_mol": {"ωB97M-V": -123.6, "PW6B95-D3(BJ)": -123.4, "PBE0-D3(BJ)": -124.8, "r²SCAN-D4": -126.4, "range": "3.0 kJ/mol, 2% of their mean size", "signs": "agree"}, "of_which_zero_point_kJ_mol": 8.9, "reaction_entropy_at_298_K_J_mol_K": -167.3, "ωB97M-V_reaction_free_energy_at_1_bar_kJ_mol": {"100 °C": -61.5, "200 °C": -45.5, "300 °C": -29.9, "400 °C": -14.6}, "paths": [{"whole_spin": "singlet", "tries": 128, "path": "The lowest found. A lower one may exist.", "stages": [{"saddle_between": "the reactants' complex and the product, by descents on the potential, whose saddle is like this one", "imaginary_mode_cm-1": "174i", "enthalpy_over_the_free_reactants_at_298_K_kJ_mol": {"ωB97M-V": 22.6, "PW6B95-D3(BJ)": 17.4, "PBE0-D3(BJ)": 14.3, "r²SCAN-D4": 15.2, "range": "8.3 kJ/mol, 48% of their mean size", "signs": "agree"}, "of_which_zero_point_kJ_mol": 9.5, "entropy_at_298_K_J_mol_K": -180.6, "parting": ["Al–C 2.14 Å, order 0.53", "Si–O 1.87 Å, order 0.61"], "forming": ["Al–O 1.81 Å, order 0.65", "Si–C 2.14 Å, order 0.69"], "other_bonds_between_the_two": ["Al–Si 2.83 Å, order 0.12"], "charge_on_the_first_reactants_atoms_e": 0.08, "structure_Å": "Al 0.00 0.00 0.00; C -0.48 1.88 0.17; H -0.09 2.50 -0.66; H -0.07 2.32 1.10; H -1.57 2.03 0.20; C 1.80 -0.66 -0.35; H 2.22 -0.25 -1.28; H 1.83 -1.76 -0.42; H 2.50 -0.37 0.46; C -1.24 -0.99 -1.43; H -0.76 -1.80 -1.99; H -2.27 -0.87 -1.79; H -0.78 -0.05 -1.83; O -0.82 -0.95 1.31; Si -0.80 -0.74 2.96; H 0.43 0.03 3.28; H -2.02 0.00 3.36; O -0.77 -2.21 3.64; Si -1.25 -3.60 2.87; H -2.28 -4.26 3.70; H -0.06 -4.46 2.70; O -1.87 -3.18 1.43; Si -2.03 -1.95 0.31; H -2.46 -2.90 -0.75; H -3.20 -1.08 0.63"}], "lowest_complexes_found": [{"what": "the reactants' complex", "enthalpy_over_the_free_reactants_at_298_K_kJ_mol": {"ωB97M-V": -59.4, "PW6B95-D3(BJ)": -60.9, "PBE0-D3(BJ)": -58.4, "r²SCAN-D4": -57.8, "range": "3.1 kJ/mol, 5% of their mean size", "signs": "agree"}, "entropy_at_298_K_J_mol_K": -168.1, "parting": ["Al–C 1.98 Å, order 1.00", "Si–O 1.68 Å, order 0.93"], "forming": ["Al–O 2.03 Å, order 0.35", "Si–C 3.23 Å, order 0.07"], "charge_on_the_first_reactants_atoms_e": -0.21}]}], "rates": {"°C": [100, 200, 300, 400], "log10_rate_constant_cm3_per_molecule_and_s": {"ωB97M-V": [-19.0, -18.1, -17.4, -17.0], "PW6B95-D3(BJ)": [-18.2, -17.5, -17.0, -16.5], "PBE0-D3(BJ)": [-17.8, -17.1, -16.7, -16.3], "r²SCAN-D4": [-17.9, -17.2, -16.8, -16.4], "range": [1.2, 1.0, 0.7, 0.7]}, "ωB97M-V_log10_chance_per_collision": [-9.5, -8.6, -8.0, -7.6], "ωB97M-V_limited_at_300_°C_by": "a saddle", "ωB97M-V_tunnelling_factor_at_the_highest_saddle": [1.0, 1.0, 1.0, 1.0]}, "doubts": ["Some of these results are doubtful; see the notes after them."], "notes_on_the_results": {"doubts": ["In the product the new group has bent back and binds the metal again (Al–O 2.00 Å, order 0.41), which lowers its enthalpy and entropy. A surface may not allow that, unless it's by a neighbouring group of the site itself."]}, "run_times": ["search over shapes, conformers and spins, with the learned potential OrbMol-v2, 2 runs (12 to 13 atoms): 23 to 26 s each on 4 vCPUs (AMD EPYC, Intel Xeon).", "ωB97X-D3(BJ) relaxations and vibrations, and single points in four functionals, in PySCF (13 atoms): 320 s on 4 vCPUs (AMD EPYC).", "ωB97X-D3(BJ) relaxations and vibrations, and single points in four functionals, in PySCF (12 atoms): 376 s on 8 vCPUs (AMD EPYC).", "search over shapes, conformers and spins, with the learned potential OrbMol-v2 (25 atoms): 145 s on 16 vCPUs (AMD EPYC).", "ωB97X-D3(BJ) relaxations and vibrations, and single points in four functionals, in PySCF (25 atoms): 2,209 s on 16 vCPUs (AMD EPYC).", "search for a reaction's path, with the learned potential OrbMol-v2, 2 runs (25 atoms): 448 to 778 s each on 16 vCPUs (AMD EPYC, Intel Xeon).", "ωB97X-D3(BJ) saddle search and vibrations, and single points in four functionals, in PySCF (25 atoms): 1,289 s on 16 vCPUs (AMD EPYC).", "ωB97X-D3(BJ) relaxation of a complex, its vibrations, and single points in four functionals, in PySCF (25 atoms): 1,708 s on 16 vCPUs (AMD EPYC)."]}